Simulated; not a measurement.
{"reaction": "Ru(PhEt) + H2O → RuH(PhEt)(OH)", "what": "Oxidative addition in the gas: the metal inserts into the O–H bond of H2O.", "abbreviations": {"PhEt": "ethylbenzene, C8H10"}, "about": "One reaction of two uncharged molecules in the gas. The first is a precursor for atomic layer or chemical vapour deposition, a fragment of one or the product of its earlier exchanges, and the other a co-reactant, etchant, by-product or radical that it may meet. Such reactions run where doses overlap, and are only analogues of those on a surface. The reaction was listed by rule, so the same pair may react faster in another way, and its molecules may never have been made. Each is taken as a monomer, though some, such as BH3 and many of Al's, dimerise. Formulas show which atoms are joined, and no multiple bonds.", "method": {"program": "PySCF 2.15.1, in Gaussian basis sets with density fitting. Elements beyond Kr have scalar-relativistic core potentials, and lighter ones no relativity.", "search": "The learned potential OrbMol-v2 searched each molecule's shapes, conformers and spins. It sought the path from random guesses with the bonds half made, and by drawing the free molecules together, and followed each saddle down on both sides. Isomers of one complex are taken to interconvert freely.", "structures": "The lowest few forms of each molecule and the lowest path's saddles were relaxed in ωB97X-D3(BJ), in def2-TZVP with def2-SVP on C and H. So were that path's intermediates, and the reactants' complex and the deepest one where the potential binds them by over 34 kJ/mol, in one whole spin. That functional also gave the harmonic vibrations (by finite differences), the dipoles, the Mayer bond orders and the Hirshfeld charges, whose free atoms are spherical, spin-restricted Hartree–Fock ones. A structure that is marked as repeated is ωB97X-V's instead, as are its vibrations.", "energies": "Single points on those structures in def2-TZVPD, with no counterpoise correction. ωB97M-V is the main method, and each molecule has the spin that is lowest in it. Open shells are unrestricted, and so is a singlet saddle, pair's complex or molecule with a partly filled d shell, where ωB97X-D3(BJ) finds that lower. Those states were tested for stability only in that functional, from which the others start. The d⁰ molecules of Cr, Ru and Os were tested too, unless a doubt says otherwise, but are taken as open shells only where all four functionals prefer that by 8 kJ/mol or more, since exact exchange favours it. Other singlet molecules are restricted and untested. r²SCAN has no exact exchange, and usually puts barriers too low. Spin–orbit coupling is left out, but for the levels of free O, OH and halogen atoms, which are from separate first-order PBE0 runs in our DFT code.", "thermal_terms": "Ideal gases at 1 bar, of rigid rotors with unscaled harmonic vibrations, each in one conformer. The entropy of modes under about 100 cm⁻¹ is damped by Grimme's formula. All the methods share these terms.", "rates": "Transition-state theory from the free reactants over each saddle, with Eckart's tunnelling. That is in series with their meeting, as hard spheres 5 Å across, and with the products' parting, by detailed balance with such a meeting (or for a single product, with its falling apart at kT/h). They're forward rates, in the limit of high pressure, with any complex in a steady state. An error of 10 kJ/mol changes one eightfold at 300 °C. The shared entropies' error can be tenfold too, and isn't in the spread."}, "known_errors": ["Against measurements on small molecules, ωB97M-V missed three of our five marks. Its reaction enthalpies are off by 7 kJ/mol on average (8%) in 27 cases with no transition metal, which passed, and by 20 (24%) in 14 with one, which missed. Its 16 rates of abstraction are off threefold on average, which passed. Its 12 other rates are off twentyfold, and their changes between like cases by 106%, which missed. The worst are its only two of transition metals: Ti(NMe2)4 with NH3 is ten million times too slow, for no known reason, and Fe(CO)4 with H2, which changes spin, 20,000 times too fast. Its 20 activation energies are off by 7 kJ/mol (42%), which missed. In that order CCSD(T), which lacks that Ti case, is off by 6%, 16%, elevenfold, eightfold and 21%. Four more cases have no calculated rate. Nearly all the rates are of silanes and germanes, and none is of Mo, W, Ru, Rh or Ir, nor of an exchange between centres, a silylation, an addition to an oxo or a transfer of O.", "In 47 random cases with a rate, most of them small, a separate search from other random starts gave one over ten times higher in 1 (2%), by 300,000 times, and over ten times lower in 2.", "DFT refines only the potential's lowest saddle for a stage, unless that fails. "], "molecules": {"Ru(PhEt)": {"repeated": "So it was repeated in ωB97X-V, which gave any structure and vibrations here. ", "spin": "triplet", "other_spins_over_it_kJ_mol": {"singlet, as one determinant that mixes spins (⟨S²⟩ is 1.01 in ωB97M-V), so the pure spin's gap can be twice this": {"ωB97M-V": 33.5, "PW6B95-D3(BJ)": 30.1, "PBE0-D3(BJ)": 32.8, "r²SCAN-D4": 36.8}}, "charges_e": ["Ru +0.20"], "dipole_D": 0.59, "symmetry_number": 1}, "H2O": {"spin": "singlet", "reacting_bonds": ["O–H 0.96 Å, order 1.00"], "dipole_D": 2.05, "symmetry_number": 2}, "RuH(PhEt)(OH)": {"spin": "singlet", "reacting_bonds": ["Ru–O 1.92 Å, order 0.91", "Ru–H 1.61 Å, order 0.93"], "charges_e": ["Ru +0.34"], "dipole_D": 3.47, "symmetry_number": 1}}, "the_parted_bond_in_the_product": "O–H 2.48 Å, order 0.02", "reaction_enthalpy_at_298_K_kJ_mol": {"ωB97M-V": -150.4, "PW6B95-D3(BJ)": -151.2, "PBE0-D3(BJ)": -150.9, "r²SCAN-D4": -190.7, "range": "40.3 kJ/mol, 25% of their mean size", "signs": "agree"}, "of_which_zero_point_kJ_mol": 8.3, "reaction_entropy_at_298_K_J_mol_K": -165.3, "ωB97M-V_reaction_free_energy_at_1_bar_kJ_mol": {"100 °C": -88.4, "200 °C": -71.5, "300 °C": -54.6, "400 °C": -37.8}, "paths": [{"whole_spin": "singlet", "tries": 208, "path": "The lowest found. A lower one may exist.", "stages": [{"saddle_between": "the reactants' complex and the product, by descents on the potential, whose saddle is like this one", "imaginary_mode_cm-1": "1154i", "enthalpy_over_the_free_reactants_at_298_K_kJ_mol": {"ωB97M-V": 28.7, "PW6B95-D3(BJ)": 23.7, "PBE0-D3(BJ)": 20.0, "r²SCAN-D4": -10.3, "range": "39.0 kJ/mol, 189% of their mean size", "signs": "differ"}, "of_which_zero_point_kJ_mol": -1.2, "entropy_at_298_K_J_mol_K": -154.9, "parting": ["O–H 1.24 Å, order 0.46"], "forming": ["Ru–O 2.10 Å, order 0.43", "Ru–H 1.67 Å, order 0.56"], "charge_on_the_first_reactants_atoms_e": 0.14, "structure_Å": "Ru 0.00 0.00 0.00; C 0.02 -0.30 -4.54; H -1.05 -0.09 -4.70; H 0.59 0.13 -5.38; H 0.15 -1.40 -4.57; C 0.49 0.27 -3.20; H 1.56 0.07 -3.05; H 0.37 1.36 -3.18; C -0.27 -0.32 -2.04; C -1.47 0.27 -1.53; H -1.82 1.23 -1.91; C -2.11 -0.35 -0.42; H -2.95 0.17 0.05; C -1.86 -1.74 -0.07; H -2.52 -2.25 0.63; C -0.73 -2.34 -0.57; H -0.46 -3.36 -0.29; C 0.16 -1.54 -1.39; H 1.11 -1.98 -1.72; O 1.96 0.24 0.71; H 1.36 0.98 -0.09; H 2.58 -0.29 0.20"}]}, {"whole_spin": "triplet", "tries": 208, "path": "The lowest found. A lower one may exist.", "stages": [{"saddle_between": "the reactants' complex and the product, by descents on the potential, whose saddle is like this one", "imaginary_mode_cm-1": "1216i", "enthalpy_over_the_free_reactants_at_298_K_kJ_mol": {"ωB97M-V": 41.8, "PW6B95-D3(BJ)": 38.6, "PBE0-D3(BJ)": 32.2, "r²SCAN-D4": -4.4, "range": "46.2 kJ/mol, 158% of their mean size", "signs": "differ"}, "of_which_zero_point_kJ_mol": -4.1, "entropy_at_298_K_J_mol_K": -138.7, "parting": ["O–H 1.42 Å, order 0.34"], "forming": ["Ru–O 2.09 Å, order 0.55", "Ru–H 1.64 Å, order 0.61"], "charge_on_the_first_reactants_atoms_e": 0.17, "spin_on_them": 1.73, "structure_Å": "Ru 0.00 0.00 0.00; C -1.04 3.39 -1.09; H -0.34 3.28 -1.93; H -1.41 4.42 -1.09; H -0.47 3.22 -0.16; C -2.20 2.40 -1.19; H -2.92 2.58 -0.38; H -2.76 2.56 -2.13; C -1.77 0.95 -1.13; C -2.28 0.07 -0.13; H -2.98 0.46 0.60; C -1.88 -1.29 -0.08; H -2.28 -1.94 0.71; C -0.91 -1.80 -0.98; H -0.59 -2.84 -0.92; C -0.36 -0.92 -1.95; H 0.40 -1.29 -2.65; C -0.81 0.43 -2.04; H -0.37 1.09 -2.79; O 1.24 1.36 0.99; H 1.28 0.95 -0.37; H 1.95 0.85 1.41"}], "lowest_complexes_found": [{"what": "the reactants' complex", "enthalpy_over_the_free_reactants_at_298_K_kJ_mol": {"ωB97M-V": -47.7, "PW6B95-D3(BJ)": -44.3, "PBE0-D3(BJ)": -46.5, "r²SCAN-D4": -60.8, "range": "16.5 kJ/mol, 33% of their mean size", "signs": "agree"}, "entropy_at_298_K_J_mol_K": -123.5, "parting": ["O–H 0.97 Å, order 0.97"], "forming": ["Ru–O 2.30 Å, order 0.22", "Ru–H 2.72 Å, order 0.00"], "charge_on_the_first_reactants_atoms_e": -0.14, "spin_on_them": 1.95}]}], "rates": {"whole_spin": "singlet", "°C": [100, 200, 300, 400], "log10_rate_constant_cm3_per_molecule_and_s": {"ωB97M-V": [-18.2, -17.3, -16.7, -16.3], "PW6B95-D3(BJ)": [-17.5, -16.8, -16.3, -15.9], "PBE0-D3(BJ)": [-17.0, -16.4, -15.9, -15.6], "r²SCAN-D4": [-13.1, -13.3, -13.3, -13.3], "range": [5.1, 4.0, 3.4, 3.0]}, "ωB97M-V_log10_chance_per_collision": [-8.9, -8.1, -7.5, -7.1], "ωB97M-V_limited_at_300_°C_by": "a saddle", "ωB97M-V_tunnelling_factor_at_the_highest_saddle": [2.4, 1.7, 1.4, 1.3]}, "doubts": ["A single product has to lose its energy in collisions, so at a reactor's low pressure the rate can be far lower, or the product may fall apart in another way.", "Some of these results are doubtful; see the notes after them."], "notes_on_the_results": {"doubts": ["The rate is the singlet path's, which the reactants in their lowest spins can reach only by a change of spin. That crossing wasn't calculated, and can make it far slower."]}, "run_times": ["search over shapes, conformers and spins, with the learned potential OrbMol-v2, 3 runs (3 to 22 atoms): 13 to 190 s each on 4 vCPUs (AMD EPYC, Intel Xeon).", "ωB97X-D3(BJ) relaxations and vibrations, and single points in four functionals, in PySCF, 2 runs (19 to 22 atoms): 2,778 to 3,535 s each on 16 vCPUs (AMD EPYC, Intel Xeon).", "ωB97X-D3(BJ) relaxations and vibrations, and single points in four functionals, in PySCF (3 atoms): 18 s on 4 vCPUs (AMD EPYC).", "search for a reaction's path, with the learned potential OrbMol-v2, 4 runs (22 atoms): 312 to 685 s each on 16 vCPUs (AMD EPYC, Intel Xeon).", "ωB97X-D3(BJ) saddle search and vibrations, and single points in four functionals, in PySCF, 2 runs (22 atoms): 2,327 to 2,800 s each on 8 vCPUs (AMD EPYC).", "ωB97X-D3(BJ) relaxation of a complex, its vibrations, and single points in four functionals, in PySCF (22 atoms): 2,896 s on 8 vCPUs (AMD EPYC).", "ωB97X-V relaxations and vibrations, and single points in four functionals, in PySCF (19 atoms): 1,352 s on 32 vCPUs (AMD EPYC)."]}